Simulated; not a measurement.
{"material": "Pmc2₁ AlGaN₂(100) [wurtzite (11-20)] on Fd-3m Si(110)", "family": "junctions of semiconductors and insulators", "design": {"substrate": "Si", "film": "AlGaN2", "fit": 1}, "method": "One abrupt interface between two stoichiometric slabs in vacuum, at 0 K, with the film strained to the substrate. Indices are on the axes of each space group's standard setting. Each crystal was relaxed beforehand in r²SCAN+rVV10 in VASP. The learned potential PET-MAD ranked its faces and endings, and with D3 chose the arrangement, and but for magnetic metals and some other magnets set the film's thinning and inner displacements and each slab's far face, which DFT holds as they are. r²SCAN+rVV10 in our DFT code (PAW, 480 eV, dipole correction) relaxed up to 6 Å on each side of the interface, and the same atoms of each slab alone, for up to three pairs of endings. The values are those of the pair with the highest work of separation less the cost of its two cuts, which is the potential's less what the bare slabs gain in DFT. Band edges are those of the unstrained bulk crystals in HSE06, plus any spin–orbit shift from r²SCAN in VASP, lined up by the atoms' potentials in each slab's middle, and followed to the interface along any field there.", "check_against_measurements": {"summary": "The valence offsets were compared with published measurements on 103 pairs, whatever face was measured, and the conduction offsets on 40, many of them derived from measured gaps. They were 0.91 and 0.93 eV off (root mean square). Half of the valence offsets were within 0.38 eV, but 19 missed by over 1 eV, and the worst by 3.9 eV. Sorted afterwards, those with a face that is said to be made neutral by a partly filled plane, or with a warning of a field, did no better than predicting no change, and those with a gap of over 6 eV were about 1.2 eV off. The work and the dipole are unchecked. About a fifth of the library was added after this comparison: most of its magnets, ordered alloys and semimetals, every crystal of over 24 atoms, and those with Pr, Nd or a noble gas.", "properties": {"valence offset": {"bar": "missed, with a mean error in a change of 0.92 eV, against a bar of 0.35 and 1.76 for predicting no change", "least_change_taken_as_resolved": "0.95 eV"}, "conduction offset": {"bar": "missed, with a mean error in a change of 0.70 eV, against a bar of 0.35 and 1.42 for predicting no change", "least_change_taken_as_resolved": "0.95 eV"}}}, "known_limit": "Our DFT code often warns that a k-mesh, which is shifted off Γ, lacks the crystal's symmetry. For 107 bulk crystals with that warning, the HSE06 gaps were within 0.1 eV of VASP's. Its effect on the slabs is untested.", "warnings": ["Under this face, AlGaN₂'s ordered cell has planes with unlike shares of Ga and Al, where a random alloy's are alike. So its bare levels and the values belong to this ordering and ending, and needn't be the alloy's.", "AlGaN₂ is a small ordered cell, which stands for a crystal whose mixed atoms are usually disordered. Its gap and band edges may differ from a random one's by a few tenths of an eV.", "Nothing tests how far the two crystals would react in time, or whether this interface could be grown. Other faces, endings or oxygen contents can give very different values."], "caution": "Some of these results are doubtful; see the notes after them.", "substrate": {"formula": "Si", "space_group": "Fd-3m", "lattice_lengths_A": [5.431, 5.431, 5.431], "face": "(110)", "cells_in_the_ending": 1, "outer_planes_before_relaxing": "Si₂, Si₂ at 1.9 Å", "hse06_gap_eV": 1.12, "r2scan_rvv10_gap_without_spin_orbit_coupling_eV": 0.72, "spin_orbit_coupling_included": false, "bare_ionisation_energy_eV": 5.52, "bare_electron_affinity_eV": 4.41}, "film": {"formula": "AlGaN2", "space_group": "Pmc2_1", "lattice_lengths_A": [3.141, 5.435, 5.088], "face": "(100)", "cells_in_the_ending": 1, "outer_planes_before_relaxing": "Ga₂N₂, Al₂N₂ at 1.6 Å", "on_the_relaxed_bare_face": "each element's outermost atom lies at a depth of 0.0 Å for N, 0.2 Å for Ga and 1.5 Å for Al", "note": "The lattice lengths are the unstrained crystal's, and the bare levels the strained film's.", "hse06_gap_eV": 4.39, "r2scan_rvv10_gap_without_spin_orbit_coupling_eV": 3.55, "spin_orbit_coupling_included": true, "bare_ionisation_energy_eV": 6.99, "bare_electron_affinity_eV": 2.6}, "fit": "3 cells of AlGaN₂(100) on 4 of Si(110), with [010] along [001], in 83.4 Å² and 248 atoms; the film is strained by +0.6% and −0.1% in the plane and +0.0% along its normal", "values": {"valence_offset_eV": -2.11, "conduction_offset_eV": 1.16, "work_of_separation_J_per_m2": 2.6, "shortest_distance_across_A": 1.79, "interface_dipole_eV": -0.65, "alignment": "straddling (type I), with the lower conduction edge in Si and the higher valence edge in Si"}, "standard_errors": {}, "definitions": {"valence_offset_eV": "The film's valence edge less the substrate's.", "conduction_offset_eV": "The film's conduction edge less the substrate's.", "work_of_separation_J_per_m2": "The energy to part the interface into two relaxed slabs, with the film still strained.", "shortest_distance_across_A": "The shortest distance between an atom of the substrate and one of the film.", "interface_dipole_eV": "How far joining raises the film's levels against the substrate's, from where a common vacuum level puts them."}, "search": ["the learned potential PET-MAD, with D3's dispersion, relaxed 32 placings of 2 pairs of endings, and has a work of separation of 2.62 J/m² for this one", "Si ends, before relaxing and in one cell of its face, in Si₂, Si₂ at 1.9 Å", "AlGaN₂ ends, before relaxing and in one cell of its face, in Ga₂N₂, Al₂N₂ at 1.6 Å", "AlGaN₂'s indices are on its ordered cell's axes, and its (100) is the (11-20) face of its parent wurtzite", "the far face of Si, away from the interface, is capped with hydrogen, which the count of atoms includes"], "other_endings": ["in the same DFT with AlGaN₂ ending in Al₂N₂, Ga₂N₂ at 1.6 Å, which ranks 0.25 J/m² behind: valence offset −2.51 eV, conduction offset +0.76 eV, dipole −1.34 eV and work of separation 2.36 J/m², with a bare ionisation energy of 6.70 eV for AlGaN₂ and N–Si nearest across (its joined cell's furthest atom, of Si, moved 0.65 Å; less sure, for states deep in a bare slab's gap)"], "bonding": "shortest distance across 1.79 Å (N–Si, the film's atom first); contacts within 1.17 times their covalent radii and 0.7 Å of both atoms' shortest: N–Si 6.0 per nm² at 1.79–1.84 Å, Ga–Si 6.0 per nm² at 2.31–2.43 Å", "structure": {"cell_A": [[0.0, 5.431, 0.0], [-15.361, 0.0, 0.0], [0.0, 0.0, 56.0]], "symbols": "Si Si Si Si Si Si Si Si Si Si Si Si Si Si Si Si Si Si Si Si Si Si Si Si H H Si Si Si Si Si Si Si Si Si Si Si Si Si Si Si Si Si Si Si Si Si Si Si Si H H Si Si Si Si Si Si Si Si Si Si Si Si Si Si Si Si Si Si Si Si Si Si Si Si H H Si Si Si Si Si Si Si Si Si Si Si Si Si Si Si Si Si Si Si Si Si Si Si Si H H Al Al N N Ga Ga N N Al Al N N Ga Ga N N Al Al N N Ga Ga N N Al Al N N Ga Ga N N Al Al N N Ga Ga N N Al Al N N Ga Ga N N Al Al N N Ga Ga N N Al Al N N Ga Ga N N Al Al N N Ga Ga N N Al Al N N Ga Ga N N Al Al N N Ga Ga N N Al Al N N Ga Ga N N Al Al N N Ga Ga N N Al Al N N Ga Ga N N Al Al N N Ga Ga N N Al Al N N Ga Ga N N Al Al N N Ga Ga N N Al Al N N Ga Ga N N", "substrate_atoms": 104, "positions_from_the_learned_potential_A": [[-11.51, 1.35, 8.6], [-9.59, 0.02, 8.6], [-9.59, 4.08, 10.5], [-11.52, 2.72, 10.5], [-11.52, 1.36, 12.42], [-9.6, 0.0, 12.42], [-9.6, 4.07, 14.33], [-11.52, 2.72, 14.33], [-11.52, 1.36, 16.25], [-9.6, 0.0, 16.25], [-9.6, 4.07, 18.17], [-11.52, 2.72, 18.17], [-11.52, 1.36, 20.09], [-9.6, 0.0, 20.09], [-9.6, 4.07, 22.01], [-11.52, 2.72, 22.01], [-11.52, 1.36, 23.93], [-9.6, 0.0, 23.93], [-9.6, 4.13, 25.94], [-11.49, 2.7, 25.91], [-11.57, 1.4, 27.91], [-9.62, 5.42, 27.97], [-9.6, 3.97, 29.96], [-11.8, 2.66, 29.95], [-11.51, 2.22, 7.39], [-9.59, 4.58, 7.39], [-7.67, 1.35, 8.6], [-5.75, 0.02, 8.6], [-5.75, 4.08, 10.5], [-7.67, 2.72, 10.5], [-7.68, 1.36, 12.42], [-5.76, 0.0, 12.42], [-5.76, 4.07, 14.33], [-7.68, 2.72, 14.33], [-7.68, 1.36, 16.25], [-5.76, 0.0, 16.25], [-5.76, 4.07, 18.17], [-7.68, 2.72, 18.17], [-7.68, 1.36, 20.09], [-5.76, 0.0, 20.09], [-5.76, 4.07, 22.01], [-7.68, 2.72, 22.01], [-7.68, 1.36, 23.93], [-5.76, 0.0, 23.93], [-5.81, 4.07, 25.87], [-7.72, 2.7, 25.9], [-7.68, 1.45, 27.92], [-5.79, 0.05, 27.78], [-5.32, 4.22, 29.72], [-7.39, 2.83, 29.92], [-7.67, 2.22, 7.39], [-5.75, 4.58, 7.39], [-3.83, 1.35, 8.6], [-1.91, 0.02, 8.6], [-1.91, 4.08, 10.5], [-3.83, 2.72, 10.5], [-3.84, 1.36, 12.42], [-1.92, 0.0, 12.42], [-1.92, 4.07, 14.33], [-3.84, 2.72, 14.33], [-3.84, 1.36, 16.25], [-1.92, 0.0, 16.25], [-1.92, 4.07, 18.17], [-3.84, 2.72, 18.17], [-3.84, 1.36, 20.09], [-1.92, 0.0, 20.09], [-1.92, 4.07, 22.01], [-3.84, 2.72, 22.01], [-3.84, 1.36, 23.93], [-1.92, 0.0, 23.93], [-1.92, 4.04, 25.77], [-3.87, 2.75, 25.77], [-3.83, 1.27, 27.54], [-1.9, 5.39, 27.64], [-1.89, 3.87, 29.39], [-3.79, 2.6, 29.36], [-3.83, 2.22, 7.39], [-1.91, 4.58, 7.39], [-15.35, 1.35, 8.6], [-13.43, 0.02, 8.6], [-13.43, 4.08, 10.5], [-15.36, 2.72, 10.5], [-15.36, 1.36, 12.42], [-13.44, 0.0, 12.42], [-13.44, 4.07, 14.33], [0.0, 2.72, 14.33], [0.0, 1.36, 16.25], [-13.44, 0.0, 16.25], [-13.44, 4.07, 18.17], [0.0, 2.72, 18.17], [0.0, 1.36, 20.09], [-13.44, 0.0, 20.09], [-13.44, 4.07, 22.01], [-15.36, 2.72, 22.01], [-15.36, 1.36, 23.93], [-13.44, 0.0, 23.93], [-13.4, 4.07, 25.88], [-15.34, 2.75, 25.77], [-15.34, 1.29, 27.55], [-13.45, 0.02, 27.8], [-13.88, 4.32, 29.83], [-15.34, 2.58, 29.41], [-15.35, 2.22, 7.39], [-13.43, 4.58, 7.39], [-4.01, 4.03, 48.4], [-6.57, 2.58, 48.4], [-2.25, 4.17, 48.61], [-4.81, 2.44, 48.61], [-6.68, 5.12, 47.1], [-4.12, 1.49, 47.1], [-4.72, 5.09, 47.05], [-2.16, 1.53, 47.05], [-4.11, 4.2, 45.46], [-6.67, 2.41, 45.46], [-2.21, 4.18, 45.48], [-4.77, 2.43, 45.48], [-6.67, 5.11, 43.91], [-4.11, 1.5, 43.91], [-4.71, 5.08, 43.91], [-2.15, 1.53, 43.91], [-4.11, 4.21, 42.35], [-6.68, 2.4, 42.35], [-2.21, 4.17, 42.35], [-4.77, 2.44, 42.34], [-6.68, 5.11, 40.77], [-4.12, 1.5, 40.77], [-4.71, 5.07, 40.77], [-2.15, 1.53, 40.78], [-4.11, 4.21, 39.2], [-6.68, 2.4, 39.2], [-2.21, 4.17, 39.2], [-4.77, 2.44, 39.2], [-6.68, 5.11, 37.63], [-4.12, 1.5, 37.63], [-4.71, 5.07, 37.63], [-2.15, 1.53, 37.63], [-4.11, 4.2, 36.06], [-6.67, 2.41, 36.07], [-2.22, 4.16, 36.07], [-4.79, 2.43, 36.04], [-6.66, 5.13, 34.53], [-4.1, 1.49, 34.48], [-4.71, 5.05, 34.44], [-2.15, 1.5, 34.57], [-4.11, 4.14, 32.87], [-6.68, 2.46, 32.94], [-2.21, 4.08, 32.95], [-4.8, 2.39, 32.87], [-6.8, 5.26, 31.46], [-3.94, 1.42, 31.36], [-4.88, 5.04, 31.29], [-2.09, 1.29, 31.65], [-9.13, 4.03, 48.4], [-11.69, 2.58, 48.4], [-7.37, 4.17, 48.61], [-9.93, 2.44, 48.61], [-11.8, 5.12, 47.1], [-9.24, 1.49, 47.1], [-9.84, 5.09, 47.05], [-7.28, 1.53, 47.05], [-9.23, 4.2, 45.46], [-11.79, 2.41, 45.46], [-7.33, 4.18, 45.48], [-9.89, 2.43, 45.48], [-11.79, 5.11, 43.91], [-9.24, 1.5, 43.91], [-9.83, 5.08, 43.91], [-7.27, 1.53, 43.91], [-9.23, 4.21, 42.35], [-11.8, 2.4, 42.35], [-7.33, 4.17, 42.35], [-9.89, 2.44, 42.34], [-11.8, 5.11, 40.77], [-9.24, 1.5, 40.77], [-9.83, 5.07, 40.77], [-7.27, 1.53, 40.78], [-9.23, 4.21, 39.2], [-11.8, 2.4, 39.2], [-7.33, 4.17, 39.2], [-9.89, 2.44, 39.2], [-11.8, 5.11, 37.63], [-9.24, 1.5, 37.63], [-9.83, 5.07, 37.63], [-7.27, 1.53, 37.63], [-9.23, 4.21, 36.08], [-11.8, 2.41, 36.09], [-7.34, 4.18, 36.05], [-9.9, 2.45, 36.06], [-11.79, 5.13, 34.55], [-9.23, 1.51, 34.52], [-9.83, 5.09, 34.51], [-7.27, 1.55, 34.47], [-9.28, 4.21, 32.98], [-11.81, 2.43, 32.98], [-7.4, 4.22, 32.92], [-9.92, 2.44, 32.94], [-11.89, 5.12, 31.35], [-9.4, 1.56, 31.33], [-9.87, 5.07, 31.35], [-7.4, 1.66, 31.31], [-14.26, 4.03, 48.4], [-1.45, 2.58, 48.4], [-12.49, 4.17, 48.61], [-15.05, 2.44, 48.61], [-1.56, 5.12, 47.1], [-14.36, 1.49, 47.1], [-14.96, 5.09, 47.05], [-12.4, 1.53, 47.05], [-14.35, 4.2, 45.46], [-1.55, 2.41, 45.46], [-12.45, 4.18, 45.48], [-15.01, 2.43, 45.48], [-1.55, 5.11, 43.91], [-14.36, 1.5, 43.91], [-14.95, 5.08, 43.91], [-12.39, 1.53, 43.91], [-14.35, 4.21, 42.35], [-1.56, 2.4, 42.35], [-12.45, 4.17, 42.35], [-15.02, 2.44, 42.34], [-1.56, 5.11, 40.77], [-14.36, 1.5, 40.77], [-14.95, 5.07, 40.77], [-12.39, 1.53, 40.78], [-14.35, 4.21, 39.2], [-1.56, 2.4, 39.2], [-12.45, 4.17, 39.2], [-15.02, 2.44, 39.2], [-1.56, 5.11, 37.63], [-14.36, 1.5, 37.63], [-14.95, 5.07, 37.63], [-12.39, 1.53, 37.63], [-14.37, 4.2, 36.07], [-1.56, 2.4, 36.1], [-12.47, 4.17, 36.06], [-15.02, 2.44, 36.07], [-1.58, 5.08, 34.49], [-14.36, 1.48, 34.53], [-14.95, 5.06, 34.48], [-12.39, 1.54, 34.5], [-14.31, 4.18, 32.96], [-1.53, 2.33, 33.0], [-12.42, 4.2, 32.95], [-14.97, 2.42, 32.96], [-1.5, 5.0, 31.37], [-14.47, 1.53, 31.33], [-14.7, 5.02, 31.31], [-12.34, 1.62, 31.32]], "relaxed_positions_A": [[-11.51, 1.35, 8.6], [-9.59, 0.02, 8.6], [-9.59, 4.08, 10.5], [-11.52, 2.72, 10.5], [-11.52, 1.36, 12.42], [-9.6, 0.0, 12.42], [-9.6, 4.07, 14.33], [-11.52, 2.72, 14.33], [-11.52, 1.36, 16.25], [-9.6, 0.0, 16.25], [-9.6, 4.07, 18.17], [-11.52, 2.72, 18.17], [-11.52, 1.36, 20.09], [-9.6, 0.0, 20.09], [-9.6, 4.07, 22.01], [-11.52, 2.72, 22.01], [-11.52, 1.36, 23.93], [-9.6, 0.0, 23.93], [-9.58, 4.12, 25.92], [-11.49, 2.71, 25.91], [-11.53, 1.33, 27.85], [-9.58, 5.43, 27.93], [-9.66, 4.01, 29.9], [-11.28, 2.24, 30.0], [-11.51, 2.22, 7.39], [-9.59, 4.58, 7.39], [-7.67, 1.35, 8.6], [-5.75, 0.02, 8.6], [-5.75, 4.08, 10.5], [-7.67, 2.72, 10.5], [-7.68, 1.36, 12.42], [-5.76, 0.0, 12.42], [-5.76, 4.07, 14.33], [-7.68, 2.72, 14.33], [-7.68, 1.36, 16.25], [-5.76, 0.0, 16.25], [-5.76, 4.07, 18.17], [-7.68, 2.72, 18.17], [-7.68, 1.36, 20.09], [-5.76, 0.0, 20.09], [-5.76, 4.07, 22.01], [-7.68, 2.72, 22.01], [-7.68, 1.36, 23.93], [-5.76, 0.0, 23.93], [-5.8, 4.07, 25.88], [-7.7, 2.71, 25.88], [-7.67, 1.46, 27.89], [-5.79, 0.04, 27.8], [-5.38, 4.18, 29.73], [-7.49, 2.8, 29.92], [-7.67, 2.22, 7.39], [-5.75, 4.58, 7.39], [-3.83, 1.35, 8.6], [-1.91, 0.02, 8.6], [-1.91, 4.08, 10.5], [-3.83, 2.72, 10.5], [-3.84, 1.36, 12.42], [-1.92, 0.0, 12.42], [-1.92, 4.07, 14.33], [-3.84, 2.72, 14.33], [-3.84, 1.36, 16.25], [-1.92, 0.0, 16.25], [-1.92, 4.07, 18.17], [-3.84, 2.72, 18.17], [-3.84, 1.36, 20.09], [-1.92, 0.0, 20.09], [-1.92, 4.07, 22.01], [-3.84, 2.72, 22.01], [-3.84, 1.36, 23.93], [-1.92, 0.0, 23.93], [-1.91, 4.06, 25.79], [-3.85, 2.75, 25.79], [-3.83, 1.26, 27.56], [-1.88, 5.39, 27.68], [-1.89, 3.87, 29.45], [-3.8, 2.59, 29.39], [-3.83, 2.22, 7.39], [-1.91, 4.58, 7.39], [-15.35, 1.35, 8.6], [-13.43, 0.02, 8.6], [-13.43, 4.08, 10.5], [-15.36, 2.72, 10.5], [-15.36, 1.36, 12.42], [-13.44, 0.0, 12.42], [-13.44, 4.07, 14.33], [0.0, 2.72, 14.33], [0.0, 1.36, 16.25], [-13.44, 0.0, 16.25], [-13.44, 4.07, 18.17], [0.0, 2.72, 18.17], [0.0, 1.36, 20.09], [-13.44, 0.0, 20.09], [-13.44, 4.07, 22.01], [-15.36, 2.72, 22.01], [-15.36, 1.36, 23.93], [-13.44, 0.0, 23.93], [-13.4, 4.07, 25.89], [-15.34, 2.76, 25.77], [-15.33, 1.34, 27.58], [-13.47, 0.02, 27.82], [-13.87, 4.44, 29.94], [-15.27, 2.65, 29.46], [-15.35, 2.22, 7.39], [-13.43, 4.58, 7.39], [-4.05, 3.99, 48.45], [-6.61, 2.55, 48.45], [-2.29, 4.14, 48.66], [-4.85, 2.4, 48.66], [-6.72, 5.09, 47.15], [-4.16, 1.46, 47.15], [-4.76, 5.05, 47.1], [-2.2, 1.49, 47.1], [-4.15, 4.17, 45.51], [-6.71, 2.38, 45.51], [-2.25, 4.15, 45.54], [-4.81, 2.4, 45.54], [-6.71, 5.07, 43.96], [-4.15, 1.47, 43.96], [-4.75, 5.05, 43.96], [-2.19, 1.5, 43.96], [-4.15, 4.17, 42.4], [-6.71, 2.37, 42.4], [-2.25, 4.14, 42.4], [-4.81, 2.41, 42.4], [-6.72, 5.07, 40.83], [-4.16, 1.47, 40.83], [-4.75, 5.04, 40.83], [-2.19, 1.5, 40.83], [-4.15, 4.17, 39.26], [-6.71, 2.37, 39.26], [-2.25, 4.14, 39.26], [-4.81, 2.41, 39.26], [-6.72, 5.07, 37.69], [-4.16, 1.47, 37.69], [-4.75, 5.04, 37.69], [-2.19, 1.5, 37.69], [-4.16, 4.17, 36.09], [-6.71, 2.37, 36.11], [-2.27, 4.14, 36.13], [-4.83, 2.4, 36.1], [-6.7, 5.1, 34.56], [-4.14, 1.47, 34.51], [-4.75, 5.02, 34.48], [-2.19, 1.49, 34.62], [-4.15, 4.12, 32.89], [-6.74, 2.43, 32.96], [-2.26, 4.07, 33.0], [-4.87, 2.37, 32.92], [-6.83, 5.26, 31.54], [-4.0, 1.4, 31.38], [-4.94, 5.01, 31.31], [-2.17, 1.29, 31.71], [-9.17, 3.99, 48.45], [-11.73, 2.55, 48.45], [-7.41, 4.14, 48.66], [-9.97, 2.4, 48.66], [-11.84, 5.09, 47.15], [-9.28, 1.46, 47.15], [-9.88, 5.05, 47.1], [-7.32, 1.49, 47.1], [-9.27, 4.17, 45.51], [-11.83, 2.38, 45.51], [-7.37, 4.15, 45.54], [-9.93, 2.4, 45.54], [-11.83, 5.07, 43.96], [-9.27, 1.47, 43.96], [-9.87, 5.05, 43.96], [-7.31, 1.5, 43.96], [-9.27, 4.17, 42.4], [-11.83, 2.37, 42.4], [-7.37, 4.14, 42.4], [-9.93, 2.41, 42.4], [-11.84, 5.07, 40.83], [-9.28, 1.47, 40.83], [-9.87, 5.04, 40.83], [-7.31, 1.5, 40.83], [-9.27, 4.17, 39.26], [-11.83, 2.37, 39.26], [-7.37, 4.14, 39.26], [-9.93, 2.41, 39.26], [-11.84, 5.07, 37.69], [-9.28, 1.47, 37.69], [-9.87, 5.04, 37.69], [-7.31, 1.5, 37.69], [-9.28, 4.16, 36.13], [-11.84, 2.38, 36.12], [-7.38, 4.14, 36.1], [-9.94, 2.4, 36.12], [-11.84, 5.09, 34.58], [-9.28, 1.44, 34.56], [-9.88, 5.03, 34.56], [-7.32, 1.52, 34.52], [-9.35, 4.11, 33.01], [-11.85, 2.39, 33.01], [-7.45, 4.18, 32.97], [-9.96, 2.34, 33.01], [-11.98, 5.02, 31.35], [-9.5, 1.39, 31.35], [-9.95, 4.9, 31.42], [-7.49, 1.62, 31.33], [-14.29, 3.99, 48.45], [-1.49, 2.55, 48.45], [-12.53, 4.14, 48.66], [-15.09, 2.4, 48.66], [-1.6, 5.09, 47.15], [-14.4, 1.46, 47.15], [-15.0, 5.05, 47.1], [-12.44, 1.49, 47.1], [-14.39, 4.17, 45.51], [-1.59, 2.38, 45.51], [-12.49, 4.15, 45.54], [-15.05, 2.4, 45.54], [-1.59, 5.07, 43.96], [-14.39, 1.47, 43.96], [-14.99, 5.05, 43.96], [-12.43, 1.5, 43.96], [-14.39, 4.17, 42.4], [-1.59, 2.37, 42.4], [-12.49, 4.14, 42.4], [-15.05, 2.41, 42.4], [-1.6, 5.07, 40.83], [-14.4, 1.47, 40.83], [-14.99, 5.04, 40.83], [-12.43, 1.5, 40.83], [-14.39, 4.17, 39.26], [-1.59, 2.37, 39.26], [-12.49, 4.14, 39.26], [-15.05, 2.41, 39.26], [-1.6, 5.07, 37.69], [-14.4, 1.47, 37.69], [-14.99, 5.04, 37.69], [-12.43, 1.5, 37.69], [-14.41, 4.18, 36.11], [-1.6, 2.38, 36.14], [-12.51, 4.14, 36.13], [-15.06, 2.41, 36.13], [-1.62, 5.07, 34.53], [-14.4, 1.47, 34.56], [-15.0, 5.05, 34.55], [-12.44, 1.5, 34.56], [-14.36, 4.18, 33.0], [-1.57, 2.33, 33.03], [-12.47, 4.15, 33.03], [-15.02, 2.43, 33.01], [-1.52, 5.03, 31.41], [-14.44, 1.58, 31.36], [-14.81, 5.08, 31.38], [-12.36, 1.61, 31.35]], "largest_force_eV_per_A": 0.072}, "notes_on_the_results": {"warnings": ["Alone, the slab of Si has states deep in its gap, as a face that isn't fully reconstructed does. Its bare levels, the dipole and the work may therefore be far from a real surface's, and so may the line-up where the crystals hardly bond."]}, "run_times": ["structure search with the learned potential PET-MAD and D3 (248 atoms): 620 s on 16 vCPUs (AMD EPYC).", "r²SCAN+rVV10 potentials and edges of a bulk crystal in our DFT code, 2 runs (2 to 8 atoms): 5 s each on 16 vCPUs (AMD EPYC, Intel Xeon).", "HSE06 band edges of a bulk crystal in our DFT code, 2 runs (2 to 8 atoms): 6 to 7 s each on 16 vCPUs (AMD EPYC, Intel Xeon).", "r²SCAN+rVV10 relaxation of a slab in our DFT code, 5 runs (104 to 248 atoms): 93 to 1,760 s each on 16 vCPUs (AMD EPYC, Intel Xeon).", "r²SCAN+rVV10 single point of a slab in our DFT code, 5 runs (104 to 248 atoms): 32 to 235 s each on 16 vCPUs (AMD EPYC, Intel Xeon)."]}